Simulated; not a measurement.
{"material": "amorphous Ga₉Si₆Te₅₇.₈Se₂₇.₂", "family": "chalcogenide glasses", "design": {"Ge": 0, "As": 0, "Sb": 0, "Si": 6, "Ga": 9, "chalcogens": {"Te": 68, "Se": 32}}, "nominal_atomic_percent": {"Ga": 9, "Si": 6, "Te": 57.8, "Se": 27.2}, "method": "One small cell of this glass, which a learned potential quenched from the melt. r²SCAN-D3 in the DFT code relaxed the atoms without spin, in a cell whose volume the potential had set, and HSE06 was run on the result. A gap lies between a cell's highest filled and lowest empty levels at Γ. The gap without tail states leaves about four orbitals per hundred atoms out of each band. The formation energy is from the elements' crystals, with no correction. The quench is many orders of magnitude faster than any real melt's, and the glass has no hydrogen or pores, so a deposited film may be denser or lighter. This composition may crystallise or unmix when it is really melted. In tests r²SCAN-D3 lowered the potential's resting cells by 20 to 75 meV/atom, so the potential's structures are approximate.", "check_against_measurements": "None of these values has been checked against measurements.", "atoms_in_the_cell": {"Ga": 8, "Se": 22, "Si": 4, "Te": 47}, "shows_crystalline_order": false, "formation_energy_ev_per_atom": -0.108, "r2scan_gap_ev": 0.311, "r2scan_gap_without_tail_states_ev": 0.946, "hse06_gap_ev": 0.493, "hse06_gap_without_tail_states_ev": 1.265, "relaxation": {"converged": true, "steps": 36, "energy_change_ev": -3.896, "largest_force_left_ev_per_angstrom": 0.05}, "structure_from_the_learned_potential": {"cubic_cell_side_angstrom": 13.992, "positions_angstrom": {"Ga": [[4.285, 10.865, 5.841], [7.394, 6.168, 12.132], [9.375, 3.741, 10.152], [5.531, 8.44, 0.471], [6.009, 4.351, 9.247], [2.474, 7.515, 5.587], [4.045, 12.458, 9.0], [8.938, 9.625, 5.21]], "Se": [[11.204, 7.848, 0.168], [13.742, 11.672, 10.229], [3.679, 7.188, 1.428], [6.308, 6.191, 7.691], [6.364, 13.169, 9.01], [8.116, 8.084, 3.507], [4.475, 8.699, 4.623], [4.611, 8.892, 12.281], [7.596, 9.827, 7.222], [0.99, 8.076, 3.797], [12.881, 11.508, 8.042], [6.012, 10.534, 1.589], [3.026, 5.185, 5.685], [2.947, 12.363, 11.165], [7.548, 2.572, 9.261], [8.868, 11.577, 3.813], [7.432, 7.04, 0.38], [5.9, 12.579, 5.406], [9.337, 12.968, 7.113], [5.355, 5.156, 11.409], [9.107, 4.45, 12.44], [4.088, 3.028, 8.432]], "Si": [[7.206, 12.091, 7.192], [8.082, 10.034, 2.373], [2.921, 8.745, 2.867], [2.671, 4.683, 7.865]], "Te": [[2.502, 13.894, 7.411], [4.932, 13.113, 12.543], [1.832, 2.045, 10.555], [1.561, 8.432, 7.871], [0.889, 5.238, 1.07], [0.027, 7.592, 11.55], [8.291, 12.988, 0.301], [3.644, 1.55, 3.263], [8.184, 8.093, 10.542], [13.21, 5.795, 6.477], [8.871, 1.171, 5.885], [12.375, 4.069, 1.004], [9.918, 0.381, 11.867], [6.538, 4.782, 3.71], [0.298, 3.888, 8.311], [9.676, 12.017, 10.463], [12.642, 10.942, 3.247], [11.79, 10.654, 11.648], [3.12, 6.653, 9.403], [1.61, 5.494, 12.407], [9.519, 10.353, 0.287], [13.06, 12.146, 0.773], [6.826, 1.948, 0.679], [1.975, 12.035, 5.488], [11.555, 6.375, 12.011], [11.423, 1.999, 10.094], [8.498, 5.567, 6.576], [1.839, 1.209, 0.47], [3.972, 1.831, 12.682], [12.571, 13.135, 4.915], [1.372, 2.396, 4.566], [11.311, 2.169, 6.755], [10.516, 0.27, 1.557], [2.72, 11.016, 1.756], [6.616, 10.208, 11.509], [4.254, 9.943, 8.293], [11.54, 4.249, 4.885], [11.412, 8.7, 5.558], [10.16, 5.906, 8.816], [5.409, 4.316, 1.194], [13.433, 1.028, 3.041], [5.744, 2.452, 4.917], [11.524, 9.309, 8.224], [11.199, 6.268, 2.254], [9.134, 2.606, 2.127], [13.87, 1.472, 12.431], [0.841, 10.128, 13.95]]}}, "structure_relaxed_by_dft": {"cubic_cell_side_angstrom": 13.992, "positions_angstrom": {"Ga": [[4.356, 10.61, 5.371], [7.398, 5.901, 12.137], [9.397, 3.605, 10.263], [5.69, 8.329, 0.288], [5.936, 4.149, 9.02], [2.429, 7.452, 5.52], [3.885, 12.21, 8.635], [9.051, 9.806, 5.334]], "Se": [[11.766, 7.246, 1.211], [13.888, 12.221, 9.859], [3.711, 6.987, 1.024], [6.268, 6.073, 7.573], [5.879, 13.513, 8.394], [8.334, 8.123, 3.737], [4.483, 8.388, 4.366], [4.89, 8.883, 12.075], [7.854, 10.464, 7.383], [1.005, 7.759, 3.621], [13.135, 11.288, 7.754], [6.093, 10.352, 1.571], [3.065, 5.179, 5.862], [3.067, 12.179, 10.888], [7.649, 2.502, 9.026], [9.056, 11.628, 3.751], [7.559, 6.906, 0.291], [5.931, 12.3, 4.725], [8.995, 13.706, 6.642], [5.239, 5.006, 11.187], [8.689, 3.948, 12.463], [3.869, 2.881, 8.517]], "Si": [[7.032, 12.516, 6.73], [8.224, 9.959, 2.404], [2.932, 8.382, 2.599], [2.691, 4.766, 8.072]], "Te": [[1.933, 13.238, 7.216], [5.169, 12.728, 12.185], [1.688, 1.736, 10.676], [1.982, 8.66, 7.813], [0.973, 4.457, 0.923], [0.439, 7.722, 12.24], [8.622, 12.727, 0.209], [2.871, 1.643, 3.705], [8.324, 7.611, 10.339], [13.197, 6.399, 7.042], [8.61, 2.296, 6.187], [12.522, 3.259, 0.601], [10.063, 0.357, 11.901], [6.086, 4.565, 3.587], [0.231, 4.314, 8.579], [9.901, 12.199, 10.236], [12.918, 11.659, 4.017], [12.158, 10.981, 11.27], [3.546, 6.644, 9.614], [1.185, 5.071, 12.234], [9.829, 10.243, 0.425], [13.64, 13.047, 1.686], [5.814, 1.277, 0.861], [2.176, 11.969, 4.767], [11.745, 7.467, 12.636], [11.481, 2.07, 10.054], [8.509, 5.627, 6.527], [2.762, 0.5, 0.233], [4.057, 1.954, 12.309], [12.453, 13.878, 5.601], [0.835, 3.446, 4.472], [11.404, 2.946, 6.996], [10.211, 0.614, 1.589], [2.791, 10.679, 1.531], [6.685, 10.538, 11.406], [4.598, 9.76, 7.862], [11.858, 4.974, 4.964], [11.559, 9.126, 5.819], [10.026, 5.969, 9.029], [5.041, 3.919, 1.131], [12.88, 1.697, 3.416], [5.18, 2.282, 4.92], [11.679, 9.37, 8.668], [10.608, 5.05, 1.699], [8.604, 2.283, 3.078], [0.297, 0.553, 12.705], [0.138, 10.426, 0.719]]}}, "run_times": ["a learned potential's quench at 0.5 K/ps in LAMMPS, 4 melts to a run, 4 runs (400 to 401 atoms): 4,727 to 5,988 s each on 4 vCPUs (AMD EPYC, Intel Xeon).", "a learned potential's quench of 6 small cells in LAMMPS (82 atoms): 277 s on 4 vCPUs (AMD EPYC).", "r²SCAN-D3 relaxation, 6 runs (79 to 82 atoms): 312 to 990 s each on 16 vCPUs (AMD EPYC, Intel Xeon).", "r²SCAN-D3 single point, 6 runs (79 to 82 atoms): 10 to 57 s each on 16 vCPUs (AMD EPYC, Intel Xeon).", "HSE06 single point, 6 runs (79 to 82 atoms): 27 to 80 s each on 16 vCPUs (AMD EPYC, Intel Xeon)."]}